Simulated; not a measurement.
{"formula": "ZnSnTeO6", "space_group": "P321", "property": "infrared spectrum", "method": {"name": "r²SCAN, from the harmonic vibrations at Γ and the Born charges", "program": "dft", "known_error": "In our tests of r²SCAN on 200 measured infrared and Raman lines of 41 crystals, half of the frequencies were within 1.6% and nine in ten within 7%, soft ones worst, but no intensity was compared with a measurement."}, "notes": ["By symmetry, the optical modes are 12A1, seen in Raman spectra alone; 14A2, seen in infrared spectra alone; and 26E, seen in both Raman and infrared spectra.", "Only a few kinds of bond are examined in naming a mode's motion, so it may also stretch others.", "The lines are at their harmonic, transverse frequencies. Stability away from Γ wasn't calculated. Intensities are areas, averaged over directions and for a mole of the formula as it's written. A relative one has the largest as 100, and is null where symmetry forbids the line. Brackets give the direction of the field that is absorbed. Only the main shares of the kinetic energy are given.", "The values leave out spin–orbit coupling.", "The remaining notes are on the crystal's structure and ground state.", "The gap of an oxide of Zn, Cd, In or tetravalent Sn in r²SCAN is often half the real one."], "structure": {"cell": {"a": 8.767, "c": 4.685}, "sites": [["Zn", "3e", 0.3701, 0, 0], ["Sn", "3f", 0.6986, 0, 0.5], ["Te", "1a", 0, 0, 0], ["Te", "2d", "1/3", "2/3", 0.4872], ["O", "6g", 0.0935, 0.2097, 0.2259], ["O", "6g", 0.1225, 0.5852, 0.2623], ["O", "6g", 0.2217, 0.4543, 0.7167]], "relaxed_in": "r²SCAN", "starting_structure": "a guess, made by putting other elements into another crystal's structure, and relaxing or resizing it with learned potentials"}, "values": {"infrared_active_lines": 40, "strongest_line_cm-1": 472, "its_intensity_km_per_mol": 919, "total_intensity_km_per_mol": 6002, "highest_polar_longitudinal_frequency_cm-1": 778, "lines": [{"frequency_cm-1": 106, "symmetry": "A2 (∥ c)", "relative_intensity": 0, "raman_active": false, "kinetic_energy": "Te 49%, Sn 21%, Zn 18%"}, {"frequency_cm-1": 109, "symmetry": "E (⊥ c)", "relative_intensity": 0, "raman_active": true, "kinetic_energy": "Sn 45%, Te 25%, Zn 19%"}, {"frequency_cm-1": 116, "symmetry": "A1", "relative_intensity": null, "raman_active": true, "kinetic_energy": "Te 54%, O 20%, Zn 20%"}, {"frequency_cm-1": 116, "symmetry": "E (⊥ c)", "relative_intensity": 3, "raman_active": true, "kinetic_energy": "Zn 63%, Te 20%"}, {"frequency_cm-1": 118, "symmetry": "A2 (∥ c)", "relative_intensity": 2, "raman_active": false, "kinetic_energy": "Zn 65%, Sn 17%"}, {"frequency_cm-1": 136, "symmetry": "E (⊥ c)", "relative_intensity": 0, "raman_active": true, "kinetic_energy": "Zn 77%"}, {"frequency_cm-1": 136, "symmetry": "A1", "relative_intensity": null, "raman_active": true, "kinetic_energy": "Zn 38%, Sn 28%, O 19%"}, {"frequency_cm-1": 150, "symmetry": "A2 (∥ c)", "relative_intensity": 20, "raman_active": false, "kinetic_energy": "Zn 54%, O 21%, Te 19%"}, {"frequency_cm-1": 150, "symmetry": "E (⊥ c)", "relative_intensity": 2, "raman_active": true, "kinetic_energy": "Sn 67%"}, {"frequency_cm-1": 161, "symmetry": "A2 (∥ c)", "relative_intensity": 0, "raman_active": false, "kinetic_energy": "O 56%, Sn 23%"}, {"frequency_cm-1": 165, "symmetry": "E (⊥ c)", "relative_intensity": 11, "raman_active": true, "kinetic_energy": "Zn 76%"}, {"frequency_cm-1": 182, "symmetry": "E (⊥ c)", "relative_intensity": 12, "raman_active": true, "kinetic_energy": "O 71%"}, {"frequency_cm-1": 212, "symmetry": "E (⊥ c)", "relative_intensity": 1, "raman_active": true, "kinetic_energy": "O 52%, Te 30%, Zn 16%"}, {"frequency_cm-1": 213, "symmetry": "A2 (∥ c)", "relative_intensity": 0, "raman_active": false, "kinetic_energy": "Sn 59%, Zn 21%, O 19%"}, {"frequency_cm-1": 226, "symmetry": "A1", "relative_intensity": null, "raman_active": true, "kinetic_energy": "Sn 44%, Zn 40%"}, {"frequency_cm-1": 240, "symmetry": "E (⊥ c)", "relative_intensity": 28, "raman_active": true, "kinetic_energy": "O 64%, Sn 26%"}, {"frequency_cm-1": 262, "symmetry": "E (⊥ c)", "relative_intensity": 0, "raman_active": true, "kinetic_energy": "O 73%"}, {"frequency_cm-1": 262, "symmetry": "A1", "relative_intensity": null, "raman_active": true, "kinetic_energy": "O 81%"}, {"frequency_cm-1": 291, "symmetry": "E (⊥ c)", "relative_intensity": 0, "raman_active": true, "kinetic_energy": "O 40%, Te 30%, Sn 27%"}, {"frequency_cm-1": 299, "symmetry": "A2 (∥ c)", "relative_intensity": 9, "raman_active": false, "kinetic_energy": "O 74%"}, {"frequency_cm-1": 302, "symmetry": "E (⊥ c)", "relative_intensity": 13, "raman_active": true, "kinetic_energy": "O 57%, Sn 26%, Te 16%"}, {"frequency_cm-1": 317, "symmetry": "A2 (∥ c)", "relative_intensity": 15, "raman_active": false, "kinetic_energy": "Te 43%, O 43%"}, {"frequency_cm-1": 321, "symmetry": "E (⊥ c)", "relative_intensity": 19, "raman_active": true, "kinetic_energy": "O 78%, Te 19%"}, {"frequency_cm-1": 327, "symmetry": "E (⊥ c)", "relative_intensity": 24, "raman_active": true, "kinetic_energy": "O 84%"}, {"frequency_cm-1": 336, "symmetry": "A2 (∥ c)", "relative_intensity": 0, "raman_active": false, "kinetic_energy": "O 96%"}, {"frequency_cm-1": 351, "symmetry": "A1", "relative_intensity": null, "raman_active": true, "kinetic_energy": "O 95%"}, {"frequency_cm-1": 370, "symmetry": "E (⊥ c)", "relative_intensity": 17, "raman_active": true, "kinetic_energy": "O 93%"}, {"frequency_cm-1": 391, "symmetry": "A2 (∥ c)", "relative_intensity": 7, "raman_active": false, "kinetic_energy": "O 89%", "motion": "stretches Sn–O"}, {"frequency_cm-1": 394, "symmetry": "A1", "relative_intensity": null, "raman_active": true, "kinetic_energy": "O 97%"}, {"frequency_cm-1": 443, "symmetry": "E (⊥ c)", "relative_intensity": 38, "raman_active": true, "kinetic_energy": "O 95%"}, {"frequency_cm-1": 472, "symmetry": "E (⊥ c)", "relative_intensity": 100, "raman_active": true, "kinetic_energy": "O 89%", "motion": "stretches Sn–O"}, {"frequency_cm-1": 475, "symmetry": "A1", "relative_intensity": null, "raman_active": true, "kinetic_energy": "O 90%", "motion": "stretches Sn–O"}, {"frequency_cm-1": 497, "symmetry": "E (⊥ c)", "relative_intensity": 5, "raman_active": true, "kinetic_energy": "O 93%", "motion": "stretches Sn–O"}, {"frequency_cm-1": 498, "symmetry": "A1", "relative_intensity": null, "raman_active": true, "kinetic_energy": "O 99%"}, {"frequency_cm-1": 502, "symmetry": "A2 (∥ c)", "relative_intensity": 49, "raman_active": false, "kinetic_energy": "O 86%", "motion": "stretches Sn–O"}, {"frequency_cm-1": 522, "symmetry": "E (⊥ c)", "relative_intensity": 1, "raman_active": true, "kinetic_energy": "O 91%"}, {"frequency_cm-1": 538, "symmetry": "E (⊥ c)", "relative_intensity": 80, "raman_active": true, "kinetic_energy": "O 90%", "motion": "stretches Sn–O"}, {"frequency_cm-1": 583, "symmetry": "E (⊥ c)", "relative_intensity": 49, "raman_active": true, "kinetic_energy": "O 94%", "motion": "stretches Te–O"}, {"frequency_cm-1": 596, "symmetry": "A2 (∥ c)", "relative_intensity": 18, "raman_active": false, "kinetic_energy": "O 90%", "motion": "stretches Sn–O"}, {"frequency_cm-1": 600, "symmetry": "A1", "relative_intensity": null, "raman_active": true, "kinetic_energy": "O 93%", "motion": "stretches Te–O"}, {"frequency_cm-1": 609, "symmetry": "E (⊥ c)", "relative_intensity": 13, "raman_active": true, "kinetic_energy": "O 98%"}, {"frequency_cm-1": 614, "symmetry": "A2 (∥ c)", "relative_intensity": 24, "raman_active": false, "kinetic_energy": "O 91%", "motion": "stretches Te–O"}, {"frequency_cm-1": 626, "symmetry": "A1", "relative_intensity": null, "raman_active": true, "kinetic_energy": "O 95%", "motion": "stretches Sn–O"}, {"frequency_cm-1": 629, "symmetry": "E (⊥ c)", "relative_intensity": 2, "raman_active": true, "kinetic_energy": "O 96%", "motion": "stretches Te–O"}, {"frequency_cm-1": 659, "symmetry": "E (⊥ c)", "relative_intensity": 27, "raman_active": true, "kinetic_energy": "O 96%", "motion": "stretches Te–O"}, {"frequency_cm-1": 680, "symmetry": "A2 (∥ c)", "relative_intensity": 35, "raman_active": false, "kinetic_energy": "O 92%", "motion": "stretches Te–O"}, {"frequency_cm-1": 691, "symmetry": "E (⊥ c)", "relative_intensity": 0, "raman_active": true, "kinetic_energy": "O 91%", "motion": "stretches Te–O"}, {"frequency_cm-1": 698, "symmetry": "A1", "relative_intensity": null, "raman_active": true, "kinetic_energy": "O 100%", "motion": "stretches Te–O"}, {"frequency_cm-1": 700, "symmetry": "A2 (∥ c)", "relative_intensity": 5, "raman_active": false, "kinetic_energy": "O 98%", "motion": "stretches Te–O"}, {"frequency_cm-1": 702, "symmetry": "E (⊥ c)", "relative_intensity": 0, "raman_active": true, "kinetic_energy": "O 95%", "motion": "stretches Te–O and Sn–O"}, {"frequency_cm-1": 757, "symmetry": "E (⊥ c)", "relative_intensity": 19, "raman_active": true, "kinetic_energy": "O 93%", "motion": "stretches Te–O and Sn–O"}, {"frequency_cm-1": 794, "symmetry": "A1", "relative_intensity": null, "raman_active": true, "kinetic_energy": "O 98%", "motion": "stretches Te–O and Sn–O"}]}, "ground_state": {"method": "r²SCAN", "program": "dft", "energy_above_hull_meV_per_atom": 0, "magnetic_order": "none"}, "notes_on_the_results": {"notes": ["The Born charges, as means over directions and each element's atoms, are 2.63 for Zn, 4.18 for Sn, 5.04 for Te and −1.98 for O. A line's dipole needn't follow from the mean Born charges, since their principal values run from −2.95 to −1.20 for O."]}, "run_times": {"this_property": ["r²SCAN DFPT Γ-point phonons, permittivity and Born charges with their ground state (27 atoms, 45 k-points, further k-points of its own for the field's response): 4.4 min on 16 vCPUs (Intel Xeon)."]}}